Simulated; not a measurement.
{"formula": "Ba3MnPuS6", "space_group": "R-3c", "property": "Bader charges", "method": {"name": "r²SCAN+rVV10, with Bader's analysis of the density", "program": "our DFT code", "known_error": "In our tests on over 100 crystals, our DFT code's and VASP's mean charges of an element differed by 0.01 e in the median, and by about 0.3 e at most, in perchlorates, where our DFT code's match a calculation with all the electrons."}, "notes": ["A Bader charge is not an oxidation state: in a salt it's usually smaller, and in an alloy it also counts how the atoms share the space.", "Our own script averages the atoms' charges, and gives any maximum of the density on a bond between two like atoms of a non-metal or metalloid to those atoms.", "Electrons between the atoms, as in an electride, count as an atom's unless the density has a maximum there.", "The values leave out spin–orbit coupling.", "The remaining notes are on the crystal's structure and ground state.", "A partly filled 5f shell has several states in r²SCAN, and a calculation can end in one that is up to 0.1 eV per atom above the lowest, with another gap and another ranking of the magnetic orders.", "r²SCAN puts the filled 5f levels of plutonium too high and the empty ones too low, which can close a gap, and then makes its magnetic order unreliable.", "The ground state's two gaps alone don't show whether spin–orbit coupling has inverted the bands.", "Without a U, r²SCAN+rVV10 can turn an insulating sulfide or selenide with moments into a metal, as r²SCAN did GaV₄S₈ in our tests, though most such metals had no gap in HSE06 either.", "r²SCAN+rVV10 can give a metal moments that are too large, or that the real one lacks, and can choose the wrong order."], "caution": "The crystal's structure or ground state is in some doubt; see the notes after the results.", "structure": {"cell": {"a": 11.982, "c": 13.685}, "sites": [["Ba", "18e", 0.3791, 0, 0.25], ["Mn", "6b", 0, 0, 0], ["Pu", "6a", 0, 0, 0.25], ["S", "36f", 0.0261, 0.1796, 0.385]], "relaxed_in": "r²SCAN+rVV10", "starting_structure": "a guess, made by putting other elements into another crystal's structure, and relaxing or resizing it with learned potentials"}, "values": {"mean_charges_e": {"Ba": 1.48, "Mn": 1.28, "Pu": 1.89, "S": -1.27}, "mean_basin_volumes_Å3": {"Ba": 26.0, "Mn": 10.9, "Pu": 20.6, "S": 29.0}}, "ground_state": {"method": "r²SCAN+rVV10", "program": "our DFT code", "energy_above_hull_meV_per_atom": 0, "magnetic_order": "ferromagnetic", "kind_of_order_is_decided_in_this_method": false}, "notes_on_the_results": {"notes": ["The remaining notes are on the crystal's structure and ground state.", "The ground state's moments on plutonium are the spins alone, without the orbital moments that spin–orbit coupling brings. The real moments on plutonium, and their order, may be quite different, or they may vanish.", "The magnetic order is undecided, since the lowest states are too close to rank with confidence."]}, "run_times": {"this_property": ["Our DFT code, r²SCAN+rVV10 single point with Bader charges (22 atoms, 6×6×6 k-mesh, spin-polarised): 71 s on 16 vCPUs (AMD EPYC)."]}}